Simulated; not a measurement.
{"formula": "Ti5TaRh6", "space_group": "Immm", "property": "orbital make-up of the electronic states", "method": {"name": "r²SCAN, with Löwdin's projections of the states", "program": "our DFT code", "known_error": "In our tests on 61 crystals, our DFT code and VASP agreed within 0.05 eV on a centre and 1 point on a share nine times in ten, but another choice of orbitals often changes a share by 10 to 60% of itself, and typically moves a centre by 0.1 eV, or by 0.3 for an early metal's d and 0.7 for a metal's p."}, "notes": ["Our DFT code projects the states on free atoms' orbitals, made orthogonal by Löwdin's method, and our own script averages over energy, so counts and shares are approximate.", "A shell's centre is the mean energy of the middle 80% of its filled states, over all its element's atoms, and its marks are the means around their 10% and 90% points. Its count includes its share of the bonds, so a formally empty shell has one too.", "Energies are from the Fermi level, and states are counted down to −12 eV, or −17 for Ti 3d and Ta 5d. A shell may have gaps between its marks, so its centre is a mean and needn't be a level. Weight in a distant band can pull a mark far out, and the centre too.", "Densities of states are of both spins, and are converged to about 5%, except beside narrow peaks and in dips. Those at the Fermi level are averaged over about 0.1 eV, so beside a steep edge they take in its tail.", "The rest of the states lies in shells that aren't named, such as most elements' outer s, or in no orbital, as between the atoms. Most metals' empty p shells aren't projected on, so their neighbours' counts and shares take in part of that weight.", "These states are calculated without spin–orbit coupling, which would split Ta 5d."], "caution": "The crystal's structure or ground state is in some doubt; see the notes after the results.", "values": {"filled_shells": {"Ti 3d": {"electrons_per_atom": 2.8, "centre_eV": -2.39, "lower_mark_eV": -4.7, "upper_mark_eV": -0.3}, "Ta 5d": {"electrons_per_atom": 4.0, "centre_eV": -2.26, "lower_mark_eV": -4.7, "upper_mark_eV": -0.3}, "Rh 4d": {"electrons_per_atom": 8.3, "centre_eV": -3.25, "lower_mark_eV": -4.7, "upper_mark_eV": -1.6}}, "states_at_the_fermi_level_per_eV_per_atom": 0.54, "mean_states_per_eV_per_atom_in_ranges_from_the_fermi_level": {"−1.5 to 0 eV": 0.69, "−0.3 to 0 eV": 0.79, "0 to 0.3 eV": 0.52, "0 to 1.5 eV": 1.04}, "shares_at_the_fermi_level_percent": {"Ti 3d": 50, "Rh 4d": 23, "Ta 5d": 11, "the rest": 16}, "states_at_the_fermi_level_per_eV_per_atom_of_its_element": {"Ti 3d": 0.64, "Ta 5d": 0.74, "Rh 4d": 0.24}}, "structure": {"cell": {"a": 4.202, "b": 6.944, "c": 12.194}, "sites": [["Ti", "2a", 0, 0, 0], ["Ti", "4i", 0, 0, 0.3552], ["Ti", "4j", 0.5, 0, 0.1857], ["Ta", "2d", 0.5, 0, 0.5], ["Rh", "4h", 0, 0.287, 0.5], ["Rh", "8l", 0, 0.2263, 0.1675]], "relaxed_in": "r²SCAN", "starting_structure": "a guess, made by putting other elements into another crystal's structure, and relaxing or resizing it with learned potentials"}, "ground_state": {"method": "r²SCAN", "program": "our DFT code", "energy_above_hull_meV_per_atom": 0, "magnetic_order": "antiferromagnetic"}, "notes_on_the_results": {"notes": ["Within 1.5 eV of the Fermi level the density of states, per eV and atom and averaged over about 0.1 eV, is highest (1.74) at +1.30 eV. Within 1.5 eV of the Fermi level it is lowest (0.45) at +0.40 eV.", "The remaining notes are on the crystal's structure and ground state.", "Only some starts reach its moments, and DFT often gives such a metal moments that the real one lacks, so this one's may not be real."]}, "run_times": {"this_property": ["Our DFT code, r²SCAN single point with density of states (12 atoms, 9×9×9 k-mesh, 17×17×17 k-mesh for the density of states, spin-polarised): 6.8 min on 16 vCPUs (AMD EPYC)."]}}